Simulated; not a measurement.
{"material": "F-43m CdTe(100) on Pmn2₁ Cu₂HgSiS₄(110)", "family": "junctions of semiconductors and insulators", "design": {"substrate": "Cu2HgSiS4", "film": "CdTe", "fit": 1}, "method": "One abrupt interface between two stoichiometric slabs in vacuum, at 0 K, with the film strained to the substrate. Each crystal was relaxed beforehand in r²SCAN+rVV10 in VASP. The learned potential PET-MAD ranked its faces and endings, and with D3 chose the arrangement, and but for a ferromagnet set the film's thinning and inner displacements and each slab's far face, which DFT holds as they are. r²SCAN+rVV10 in our DFT code (PAW, 480 eV, dipole correction) relaxed up to 6 Å on each side of the interface, and the same atoms of each slab alone, for up to three pairs of endings. The values are those of the pair with the highest work of separation less what its two cuts cost in the potential. Band edges are those of the unstrained bulk crystals in HSE06, plus any spin–orbit shift from r²SCAN in VASP, lined up by the atoms' potentials in each slab's middle, and followed to the interface along any field there.", "check_against_measurements": {"summary": "The valence offsets were compared with published measurements on 103 pairs, whatever face was measured, and the conduction offsets on 40, many of them derived from measured gaps. They were 0.91 and 0.93 eV off (root mean square). Half of the valence offsets were within 0.38 eV, but 19 missed by over 1 eV, and the worst by 3.9 eV. Sorted afterwards, those with a face that is said to be made neutral by a partly filled plane, or with a warning of a field, did no better than predicting no change, and those with a gap of over 6 eV were about 1.2 eV off. The work and the dipole are unchecked. About a fifth of the library was added after this comparison: most of its magnets, ordered alloys and semimetals, every crystal of over 24 atoms, and those with Pr, Nd or a noble gas.", "properties": {"valence offset": {"bar": "missed, with a mean error in a change of 0.92 eV, against a bar of 0.35 and 1.76 for predicting no change", "least_change_taken_as_resolved": "0.95 eV"}, "conduction offset": {"bar": "missed, with a mean error in a change of 0.70 eV, against a bar of 0.35 and 1.42 for predicting no change", "least_change_taken_as_resolved": "0.95 eV"}}}, "known_limit": "Where a line on other endings gives only their values, their warnings weren't printed. Such an ending may have a field, charge in its bands, next to no gap or rearranged atoms, as about half of those in a test of junctions did. Our DFT code often warns that a k-mesh, which is shifted off Γ, lacks the crystal's symmetry. For 107 bulk crystals with that warning, the HSE06 gaps were within 0.1 eV of VASP's. Its effect on the slabs is untested.", "warnings": ["CdTe's bare levels, and so the dipole, are those of its partly filled plane, and may be far from a real surface's.", "Nothing tests whether the two crystals would react, or whether this interface could be grown. Other faces, endings or oxygen contents can give very different values."], "caution": "Some of these results are doubtful; see the notes after them.", "substrate": {"formula": "Cu2HgSiS4", "space_group": "Pmn2_1", "lattice_lengths_A": [7.58, 6.42, 6.249], "face": "(110)", "cells_in_the_ending": 1, "outer_planes_before_relaxing": "HgS, CuS at 0.4 Å, CuS at 1.2 Å, SiS at 1.7 Å", "hse06_gap_eV": 1.64, "spin_orbit_coupling_included": true, "bare_ionisation_energy_eV": 5.7, "bare_electron_affinity_eV": 4.06}, "film": {"formula": "CdTe", "space_group": "F-43m", "lattice_lengths_A": [6.527, 6.527, 6.527], "face": "(100)", "cells_in_the_ending": 2, "outer_planes_before_relaxing": "Cd, Te₂ at 1.6 Å", "hse06_gap_eV": 1.29, "spin_orbit_coupling_included": true, "bare_ionisation_energy_eV": 5.25, "bare_electron_affinity_eV": 3.96}, "fit": "6 cells of CdTe(100) on 2 of Cu₂HgSiS₄(110), with [010] along [001], in 124.1 Å² and 244 atoms; the film is strained by +1.5% and −4.3% in the plane and +2.2% along its normal", "values": {"valence_offset_eV": 0.27, "conduction_offset_eV": -0.08, "work_of_separation_J_per_m2": 0.35, "shortest_distance_across_A": 2.67, "interface_dipole_eV": -0.19, "alignment": "between types I and II, as the two conduction edges are nearly level"}, "standard_errors": {}, "definitions": {"valence_offset_eV": "The film's valence edge less the substrate's.", "conduction_offset_eV": "The film's conduction edge less the substrate's.", "work_of_separation_J_per_m2": "The energy to part the interface into two relaxed slabs, with the film still strained.", "shortest_distance_across_A": "The shortest distance between an atom of the substrate and one of the film.", "interface_dipole_eV": "How far joining raises the film's levels against the substrate's, from where a common vacuum level puts them."}, "search": ["the learned potential PET-MAD, with D3's dispersion, relaxed 32 placings of 2 pairs of endings, and has a work of separation of 0.34 J/m² for this one", "Cu₂HgSiS₄ ends, before relaxing and in one cell of its face, in HgS, CuS at 0.4 Å, CuS at 1.2 Å, SiS at 1.7 Å", "CdTe(100) is made neutral by a partly filled outer plane, and ends, before relaxing and in 2 cells of its face, in Cd, Te₂ at 1.6 Å"], "other_endings": ["in the same DFT with CdTe ending in Te, Cd₂ at 1.6 Å, which ranks 0.39 J/m² behind: valence offset −0.82 eV, conduction offset −1.17 eV, dipole −0.27 eV and work of separation 0.21 J/m²"], "bonding": "shortest distance across 2.67 Å (Cd–S, the film's atom first); contacts within 1.17 times their covalent radii and 0.7 Å of both atoms' shortest: Cd–S 2.4 per nm² at 2.67–2.88 Å, Te–Hg 1.6 per nm² at 2.74–2.83 Å, Cd–Cu 0.8 per nm² at 2.81 Å, Te–Cu 0.8 per nm² at 2.81 Å", "structure": {"cell_A": [[6.249, 0.0, 0.0], [0.0, 19.867, 0.0], [0.0, 0.0, 60.48]], "symbols": "Hg S Cu S Cu S Si S S Si S Cu S Cu S Hg Hg S Cu S Cu S Si S S Si S Cu S Cu S Hg Hg S Cu S Cu S Si S S Si S Cu S Cu S Hg Hg S Cu S Cu S Si S S Si S Cu S Cu S Hg Hg S Cu S Cu S Si S S Si S Cu S Cu S Hg Hg S Cu S Cu S Si S S Si S Cu S Cu S Hg Hg S Cu S Cu S Si S S Si S Cu S Cu S Hg Hg S Cu S Cu S Si S S Si S Cu S Cu S Hg Hg S Cu S Cu S Si S S Si S Cu S Cu S Hg Hg S Cu S Cu S Si S S Si S Cu S Cu S Hg Cd Te Te Cd Cd Te Te Cd Cd Te Te Cd Cd Te Te Cd Cd Te Te Cd Cd Te Te Cd Cd Te Te Cd Cd Te Te Cd Cd Te Te Cd Cd Te Te Cd Cd Te Te Cd Cd Te Te Cd Cd Te Te Cd Cd Te Te Cd Cd Te Te Cd Cd Te Te Cd Cd Te Te Cd Cd Te Te Cd Cd Te Te Cd Cd Te Te Cd Cd Te Te Cd", "substrate_atoms": 160, "positions_from_the_learned_potential_A": [[0.29, 6.78, 7.71], [2.65, 6.35, 7.19], [3.24, 8.27, 8.18], [5.32, 8.93, 7.69], [0.27, 3.07, 8.98], [2.36, 3.08, 8.3], [3.09, 4.98, 8.79], [5.25, 4.91, 8.88], [2.05, 9.69, 9.39], [6.17, 9.51, 9.56], [5.31, 1.48, 9.93], [3.02, 1.75, 10.0], [2.29, 5.67, 10.68], [0.01, 5.9, 10.7], [5.7, 8.1, 11.12], [3.15, 8.06, 11.14], [0.06, 2.35, 12.15], [2.58, 2.3, 12.16], [3.13, 4.49, 12.46], [5.4, 4.72, 12.52], [0.01, 8.82, 13.2], [2.28, 8.92, 13.42], [3.1, 0.94, 13.73], [5.23, 0.81, 13.88], [2.11, 5.47, 14.25], [6.22, 5.34, 14.4], [5.4, 7.29, 14.71], [3.13, 7.4, 14.92], [2.28, 1.57, 15.6], [0.01, 1.8, 15.67], [5.7, 4.0, 15.99], [3.17, 3.95, 16.04], [0.04, 8.12, 16.99], [2.58, 8.07, 17.04], [3.13, 0.34, 17.35], [5.4, 0.57, 17.42], [0.01, 4.67, 18.1], [2.28, 4.77, 18.32], [3.1, 6.73, 18.63], [5.23, 6.6, 18.78], [2.11, 1.32, 19.15], [6.22, 1.19, 19.3], [5.4, 3.14, 19.61], [3.13, 3.25, 19.82], [2.28, 7.35, 20.5], [0.01, 7.58, 20.57], [5.7, 9.78, 20.89], [3.17, 9.74, 20.94], [0.04, 3.97, 21.89], [2.58, 3.92, 21.94], [3.13, 6.12, 22.25], [5.4, 6.35, 22.32], [0.01, 0.52, 23.0], [2.28, 0.63, 23.22], [3.1, 2.58, 23.53], [5.23, 2.45, 23.68], [2.11, 7.11, 24.04], [6.22, 6.98, 24.2], [5.4, 8.93, 24.5], [3.13, 9.03, 24.72], [2.28, 3.2, 25.4], [0.01, 3.43, 25.47], [5.71, 5.61, 25.77], [3.18, 5.58, 25.8], [0.1, 9.8, 26.78], [2.65, 9.77, 26.8], [3.07, 1.98, 27.19], [5.34, 2.14, 27.11], [0.02, 6.14, 27.93], [2.28, 6.43, 28.07], [3.17, 8.39, 28.38], [5.29, 8.11, 28.48], [2.01, 2.77, 29.05], [6.1, 2.77, 29.0], [5.43, 4.7, 29.5], [3.25, 4.64, 29.0], [2.4, 8.99, 30.24], [0.3, 9.46, 29.68], [5.39, 1.44, 30.55], [2.82, 1.24, 31.07], [0.29, 16.71, 7.71], [2.65, 16.29, 7.19], [3.24, 18.2, 8.18], [5.32, 18.87, 7.69], [0.27, 13.01, 8.98], [2.36, 13.02, 8.3], [3.09, 14.92, 8.79], [5.25, 14.84, 8.88], [2.05, 19.62, 9.39], [6.17, 19.44, 9.56], [5.31, 11.42, 9.93], [3.02, 11.68, 10.0], [2.29, 15.61, 10.68], [0.01, 15.83, 10.7], [5.7, 18.03, 11.12], [3.15, 17.99, 11.14], [0.06, 12.28, 12.15], [2.58, 12.24, 12.16], [3.13, 14.42, 12.46], [5.4, 14.65, 12.52], [0.01, 18.75, 13.2], [2.28, 18.86, 13.42], [3.1, 10.88, 13.73], [5.23, 10.75, 13.88], [2.11, 15.4, 14.25], [6.22, 15.28, 14.4], [5.4, 17.23, 14.71], [3.13, 17.33, 14.92], [2.28, 11.5, 15.6], [0.01, 11.73, 15.67], [5.7, 13.93, 15.99], [3.17, 13.89, 16.04], [0.04, 18.05, 16.99], [2.58, 18.0, 17.04], [3.13, 10.27, 17.35], [5.4, 10.5, 17.42], [0.01, 14.6, 18.1], [2.28, 14.71, 18.32], [3.1, 16.66, 18.63], [5.23, 16.53, 18.78], [2.11, 11.25, 19.15], [6.22, 11.13, 19.3], [5.4, 13.08, 19.61], [3.13, 13.18, 19.82], [2.28, 17.29, 20.5], [0.01, 17.52, 20.57], [5.7, 19.72, 20.89], [3.17, 19.67, 20.94], [0.04, 13.9, 21.89], [2.58, 13.86, 21.94], [3.13, 16.05, 22.25], [5.4, 16.29, 22.32], [0.01, 10.45, 23.0], [2.28, 10.56, 23.22], [3.1, 12.51, 23.53], [5.23, 12.38, 23.68], [2.11, 17.04, 24.04], [6.22, 16.91, 24.2], [5.4, 18.86, 24.5], [3.13, 18.97, 24.72], [2.28, 13.14, 25.4], [0.01, 13.37, 25.47], [5.69, 15.56, 25.78], [3.18, 15.51, 25.78], [6.21, 19.6, 26.85], [2.49, 19.63, 26.84], [3.2, 11.98, 27.18], [5.48, 12.21, 27.26], [6.1, 16.2, 27.94], [2.15, 16.32, 28.02], [2.9, 18.27, 28.45], [5.04, 18.14, 28.62], [2.25, 12.85, 29.07], [0.1, 12.83, 29.15], [5.49, 14.76, 29.62], [3.36, 14.77, 29.04], [2.01, 18.74, 30.32], [6.0, 19.06, 30.47], [5.89, 11.37, 30.58], [3.24, 11.33, 30.94], [6.14, 13.4, 53.29], [4.31, 11.51, 53.24], [1.71, 8.66, 53.23], [3.01, 6.77, 51.51], [6.13, 10.08, 51.55], [1.43, 11.74, 49.85], [4.6, 8.42, 49.85], [6.14, 6.77, 48.19], [3.02, 10.08, 48.19], [4.58, 11.74, 46.52], [1.46, 8.43, 46.52], [3.02, 13.39, 44.86], [6.14, 10.08, 44.86], [1.46, 11.74, 43.19], [4.58, 8.43, 43.19], [6.14, 6.77, 41.52], [3.02, 10.08, 41.52], [4.58, 11.74, 39.86], [1.46, 8.43, 39.86], [3.02, 13.39, 38.19], [6.14, 10.08, 38.19], [1.25, 11.9, 36.57], [4.61, 8.4, 36.6], [6.23, 13.75, 34.72], [2.76, 9.96, 35.24], [3.99, 12.0, 33.59], [1.52, 8.27, 33.39], [5.97, 10.21, 33.27], [6.14, 6.78, 53.29], [4.31, 4.89, 53.24], [1.71, 2.04, 53.23], [3.01, 0.15, 51.51], [6.13, 3.46, 51.55], [1.43, 5.12, 49.85], [4.6, 1.8, 49.85], [6.14, 0.15, 48.19], [3.02, 3.46, 48.19], [4.58, 5.12, 46.52], [1.46, 1.81, 46.52], [3.02, 6.77, 44.86], [6.14, 3.46, 44.86], [1.46, 5.12, 43.19], [4.58, 1.81, 43.19], [6.14, 0.15, 41.52], [3.02, 3.46, 41.52], [4.58, 5.12, 39.86], [1.46, 1.81, 39.86], [3.02, 6.77, 38.19], [6.14, 3.46, 38.19], [1.45, 5.1, 36.58], [4.72, 1.69, 36.5], [6.06, 6.63, 34.88], [3.28, 3.6, 35.04], [4.22, 5.43, 33.17], [1.61, 1.96, 33.41], [5.88, 3.53, 32.18], [6.14, 0.15, 53.29], [4.31, 18.13, 53.24], [1.71, 15.28, 53.23], [3.01, 13.39, 51.51], [6.13, 16.71, 51.55], [1.43, 18.36, 49.85], [4.6, 15.04, 49.85], [6.14, 13.39, 48.19], [3.02, 16.71, 48.19], [4.58, 18.36, 46.52], [1.46, 15.05, 46.52], [3.02, 0.15, 44.86], [6.14, 16.71, 44.86], [1.46, 18.36, 43.19], [4.58, 15.05, 43.19], [6.14, 13.39, 41.52], [3.02, 16.71, 41.52], [4.58, 18.36, 39.86], [1.46, 15.05, 39.86], [3.02, 0.15, 38.19], [6.14, 16.71, 38.19], [1.58, 18.27, 36.46], [4.54, 15.13, 36.48], [0.0, 19.82, 34.75], [3.08, 16.71, 34.58], [4.71, 18.44, 32.86], [1.79, 14.83, 32.9], [0.07, 16.51, 31.63]], "relaxed_positions_A": [[0.29, 6.78, 7.71], [2.65, 6.35, 7.19], [3.24, 8.27, 8.18], [5.32, 8.93, 7.69], [0.27, 3.07, 8.98], [2.36, 3.08, 8.3], [3.09, 4.98, 8.79], [5.25, 4.91, 8.88], [2.05, 9.69, 9.39], [6.17, 9.51, 9.56], [5.31, 1.48, 9.93], [3.02, 1.75, 10.0], [2.29, 5.67, 10.68], [0.01, 5.9, 10.7], [5.7, 8.1, 11.12], [3.15, 8.06, 11.14], [0.06, 2.35, 12.15], [2.58, 2.3, 12.16], [3.13, 4.49, 12.46], [5.4, 4.72, 12.52], [0.01, 8.82, 13.2], [2.28, 8.92, 13.42], [3.1, 0.94, 13.73], [5.23, 0.81, 13.88], [2.11, 5.47, 14.25], [6.22, 5.34, 14.4], [5.4, 7.29, 14.71], [3.13, 7.4, 14.92], [2.28, 1.57, 15.6], [0.01, 1.8, 15.67], [5.7, 4.0, 15.99], [3.17, 3.95, 16.04], [0.04, 8.12, 16.99], [2.58, 8.07, 17.04], [3.13, 0.34, 17.35], [5.4, 0.57, 17.42], [0.01, 4.67, 18.1], [2.28, 4.77, 18.32], [3.1, 6.73, 18.63], [5.23, 6.6, 18.78], [2.11, 1.32, 19.15], [6.22, 1.19, 19.3], [5.4, 3.14, 19.61], [3.13, 3.25, 19.82], [2.28, 7.35, 20.5], [0.01, 7.58, 20.57], [5.7, 9.78, 20.89], [3.17, 9.74, 20.94], [0.04, 3.97, 21.89], [2.58, 3.92, 21.94], [3.13, 6.12, 22.25], [5.4, 6.35, 22.32], [0.01, 0.52, 23.0], [2.28, 0.63, 23.22], [3.1, 2.58, 23.53], [5.23, 2.45, 23.68], [2.11, 7.11, 24.04], [6.22, 6.98, 24.2], [5.4, 8.93, 24.5], [3.13, 9.03, 24.72], [2.28, 3.2, 25.4], [0.01, 3.43, 25.47], [5.7, 5.61, 25.77], [3.18, 5.58, 25.81], [0.09, 9.79, 26.77], [2.64, 9.76, 26.8], [3.07, 1.98, 27.19], [5.35, 2.14, 27.12], [0.03, 6.16, 27.92], [2.29, 6.42, 28.08], [3.16, 8.39, 28.37], [5.29, 8.13, 28.49], [2.03, 2.77, 29.06], [6.11, 2.77, 29.0], [5.45, 4.71, 29.49], [3.27, 4.63, 29.0], [2.41, 9.0, 30.24], [0.3, 9.46, 29.69], [5.38, 1.46, 30.56], [2.8, 1.22, 31.07], [0.29, 16.71, 7.71], [2.65, 16.29, 7.19], [3.24, 18.2, 8.18], [5.32, 18.87, 7.69], [0.27, 13.01, 8.98], [2.36, 13.02, 8.3], [3.09, 14.92, 8.79], [5.25, 14.84, 8.88], [2.05, 19.62, 9.39], [6.17, 19.44, 9.56], [5.31, 11.42, 9.93], [3.02, 11.68, 10.0], [2.29, 15.61, 10.68], [0.01, 15.83, 10.7], [5.7, 18.03, 11.12], [3.15, 17.99, 11.14], [0.06, 12.28, 12.15], [2.58, 12.24, 12.16], [3.13, 14.42, 12.46], [5.4, 14.65, 12.52], [0.01, 18.75, 13.2], [2.28, 18.86, 13.42], [3.1, 10.88, 13.73], [5.23, 10.75, 13.88], [2.11, 15.4, 14.25], [6.22, 15.28, 14.4], [5.4, 17.23, 14.71], [3.13, 17.33, 14.92], [2.28, 11.5, 15.6], [0.01, 11.73, 15.67], [5.7, 13.93, 15.99], [3.17, 13.89, 16.04], [0.04, 18.05, 16.99], [2.58, 18.0, 17.04], [3.13, 10.27, 17.35], [5.4, 10.5, 17.42], [0.01, 14.6, 18.1], [2.28, 14.71, 18.32], [3.1, 16.66, 18.63], [5.23, 16.53, 18.78], [2.11, 11.25, 19.15], [6.22, 11.13, 19.3], [5.4, 13.08, 19.61], [3.13, 13.18, 19.82], [2.28, 17.29, 20.5], [0.01, 17.52, 20.57], [5.7, 19.72, 20.89], [3.17, 19.67, 20.94], [0.04, 13.9, 21.89], [2.58, 13.86, 21.94], [3.13, 16.05, 22.25], [5.4, 16.29, 22.32], [0.01, 10.45, 23.0], [2.28, 10.56, 23.22], [3.1, 12.51, 23.53], [5.23, 12.38, 23.68], [2.11, 17.04, 24.04], [6.22, 16.91, 24.2], [5.4, 18.86, 24.5], [3.13, 18.97, 24.72], [2.28, 13.14, 25.4], [0.01, 13.37, 25.47], [5.68, 15.57, 25.78], [3.17, 15.51, 25.78], [6.2, 19.59, 26.84], [2.49, 19.63, 26.84], [3.2, 11.97, 27.2], [5.48, 12.21, 27.25], [6.11, 16.23, 27.93], [2.16, 16.32, 28.03], [2.91, 18.27, 28.45], [5.05, 18.15, 28.64], [2.25, 12.84, 29.07], [0.09, 12.83, 29.14], [5.49, 14.76, 29.6], [3.36, 14.75, 29.04], [2.01, 18.71, 30.34], [6.01, 19.09, 30.47], [5.87, 11.37, 30.59], [3.23, 11.34, 30.96], [6.13, 13.4, 53.3], [4.31, 11.51, 53.25], [1.7, 8.66, 53.24], [3.0, 6.77, 51.52], [6.12, 10.08, 51.56], [1.42, 11.74, 49.86], [4.59, 8.42, 49.86], [6.14, 6.77, 48.2], [3.01, 10.09, 48.2], [4.57, 11.74, 46.53], [1.45, 8.43, 46.53], [3.01, 13.4, 44.86], [6.14, 10.09, 44.86], [1.45, 11.74, 43.2], [4.57, 8.43, 43.2], [6.14, 6.77, 41.53], [3.01, 10.09, 41.53], [4.57, 11.74, 39.86], [1.45, 8.43, 39.86], [3.01, 13.4, 38.2], [6.14, 10.09, 38.2], [1.24, 11.91, 36.57], [4.6, 8.4, 36.61], [6.22, 13.75, 34.72], [2.74, 9.96, 35.24], [4.0, 12.0, 33.61], [1.53, 8.26, 33.39], [6.0, 10.22, 33.22], [6.13, 6.78, 53.3], [4.31, 4.89, 53.25], [1.7, 2.04, 53.24], [3.0, 0.15, 51.52], [6.12, 3.46, 51.56], [1.42, 5.12, 49.86], [4.59, 1.8, 49.86], [6.14, 0.15, 48.2], [3.01, 3.46, 48.2], [4.57, 5.12, 46.53], [1.45, 1.81, 46.53], [3.01, 6.77, 44.86], [6.14, 3.46, 44.86], [1.45, 5.12, 43.2], [4.57, 1.81, 43.2], [6.14, 0.15, 41.53], [3.01, 3.46, 41.53], [4.57, 5.12, 39.86], [1.45, 1.81, 39.86], [3.01, 6.77, 38.2], [6.14, 3.46, 38.2], [1.45, 5.1, 36.59], [4.72, 1.69, 36.51], [6.05, 6.64, 34.89], [3.29, 3.61, 35.06], [4.23, 5.42, 33.17], [1.61, 1.96, 33.43], [5.89, 3.52, 32.19], [6.13, 0.16, 53.3], [4.31, 18.13, 53.25], [1.7, 15.29, 53.24], [3.0, 13.39, 51.52], [6.12, 16.71, 51.56], [1.42, 18.36, 49.86], [4.59, 15.04, 49.86], [6.14, 13.4, 48.2], [3.01, 16.71, 48.2], [4.57, 18.36, 46.53], [1.45, 15.05, 46.53], [3.01, 0.15, 44.86], [6.14, 16.71, 44.86], [1.45, 18.36, 43.2], [4.57, 15.05, 43.2], [6.14, 13.4, 41.53], [3.01, 16.71, 41.53], [4.57, 18.36, 39.86], [1.45, 15.05, 39.86], [3.01, 0.15, 38.2], [6.14, 16.71, 38.2], [1.57, 18.27, 36.47], [4.54, 15.13, 36.49], [-0.0, 19.83, 34.75], [3.08, 16.72, 34.59], [4.69, 18.46, 32.87], [1.78, 14.86, 32.9], [0.06, 16.53, 31.59]], "largest_force_eV_per_A": 0.021}, "notes_on_the_results": {"warnings": ["The interface has rearranged, moving an atom of Cd in CdTe by 1.7 Å. The work includes that, and another search could end elsewhere."]}, "run_times": ["structure search with the learned potential PET-MAD and D3 (244 atoms): 533 s on 16 vCPUs (Intel Xeon).", "r²SCAN+rVV10 potentials and edges of a bulk crystal in our DFT code, 2 runs (2 to 16 atoms): 4 to 8 s each on 16 vCPUs (AMD EPYC).", "HSE06 band edges of a bulk crystal in our DFT code, 2 runs (2 to 16 atoms): 9 s each on 16 vCPUs (AMD EPYC).", "r²SCAN+rVV10 relaxation of a slab in our DFT code, 2 runs (244 atoms): 652 to 1,044 s each on 60 vCPUs (AMD EPYC).", "r²SCAN+rVV10 single point of a slab in our DFT code, 2 runs (244 atoms): 455 to 512 s each on 60 vCPUs (AMD EPYC).", "r²SCAN+rVV10 relaxation of a slab in our DFT code, 3 runs (84 to 160 atoms): 238 to 447 s each on 16 vCPUs (AMD EPYC, Intel Xeon).", "r²SCAN+rVV10 single point of a slab in our DFT code, 3 runs (84 to 160 atoms): 102 to 240 s each on 16 vCPUs (AMD EPYC, Intel Xeon)."]}